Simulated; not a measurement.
{"series": "Adsorption of compounds of Ru on β-Si₃N₄(0001) with 6.0 F and 6.0 NH per nm²", "what_changes": "the ligands", "about": "These values are gathered from the members' own records, and the series may have further members that aren't given here. A pair of members is compared in the methods that have both. The methods disagree on it if two put it in opposite orders, each by more than any stated margin, and it's otherwise too close to tell if one is within that margin. Signs are counted likewise. A percentage is null where the mean size is within the margin. Agreement between methods doesn't show that they're right.", "quantities": [{"quantity": "adsorption energy, in eV", "methods_and_checks": ["Plane-wave PAW DFT, with one adsorbate in a periodic slab's cell. A learned potential proposed the poses, r²SCAN+rVV10 relaxed the best, and the other functionals took its lowest structure, which they relaxed again on metals and left as it was elsewhere, so another form may be lower in them. Each value is for the lowest structure found in which the adsorbate stays whole, counted from the clean slab and the free adsorbate, and is negative for binding. A member that reacted in every start, or in effect in its lowest structure, is missing. Reactions weren't searched for and no barrier was calculated, so a member with no remark on a lower product may be only metastable too. Members can also differ in their cell, as each one's coverage shows, and unlike surfaces in their slab's thickness and in how fully they're ended."], "members": [{"member": "RuO4", "note": "0.7 per nm²; hydrogen-bonded; its class is unchecked against measurements; its own record has a doubt", "r²SCAN+rVV10": -0.45, "rev-vdW-DF2": -0.31, "RPBE-D3": -0.41, "HSE06-D3": -0.47}, {"member": "RuCp2", "note": "0.7 per nm²; no bond to the surface; its class is unchecked against measurements", "r²SCAN+rVV10": -0.54, "rev-vdW-DF2": -0.41, "RPBE-D3": -0.47, "HSE06-D3": -0.57, "ωB97M-V": -0.6}, {"member": "Ru(chd)(CO)3", "note": "0.7 per nm²; no bond to the surface; its class is unchecked against measurements", "r²SCAN+rVV10": -0.67, "rev-vdW-DF2": -0.52, "RPBE-D3": -0.57, "HSE06-D3": -0.67, "ωB97M-V": -0.69}, {"member": "RuCpEt(CO)2", "note": "0.7 per nm²; no bond to the surface; its class is unchecked against measurements", "r²SCAN+rVV10": -0.71, "rev-vdW-DF2": -0.55, "RPBE-D3": -0.59, "HSE06-D3": -0.69, "ωB97M-V": -0.71}, {"member": "Ru(dmbd)(CO)3", "note": "0.7 per nm²; no bond to the surface; its class is unchecked against measurements", "r²SCAN+rVV10": -0.64, "rev-vdW-DF2": -0.5, "RPBE-D3": -0.54, "HSE06-D3": -0.64, "ωB97M-V": -0.66}, {"member": "Ru(C6H6)(chd)", "note": "0.7 per nm²; no bond to the surface; its class is unchecked against measurements", "r²SCAN+rVV10": -0.69, "rev-vdW-DF2": -0.55, "RPBE-D3": -0.61, "HSE06-D3": -0.74, "ωB97M-V": -0.76}, {"member": "Ru(EtCp)2", "note": "0.7 per nm²; no bond to the surface; its class is unchecked against measurements", "r²SCAN+rVV10": -0.74, "rev-vdW-DF2": -0.62, "RPBE-D3": -0.68, "HSE06-D3": -0.81, "ωB97M-V": -0.81}, {"member": "Ru(EtCp)(dmpd)", "note": "0.7 per nm²; no bond to the surface; its class is unchecked against measurements", "r²SCAN+rVV10": -0.67, "rev-vdW-DF2": -0.54, "RPBE-D3": -0.61, "HSE06-D3": -0.72, "ωB97M-V": -0.75}, {"member": "Ru(acac)3", "note": "0.7 per nm²; no bond to the surface; its class is unchecked against measurements", "r²SCAN+rVV10": -0.72, "rev-vdW-DF2": -0.53, "RPBE-D3": -0.62, "HSE06-D3": -0.76, "ωB97M-V": -0.8}], "agreement": {"margin": 0.05, "all methods": {"on_each_member's_sign": {"agree": 9, "disagree": 0}, "on_each_pair's_order": {"agree": 18, "disagree": 0, "too_close_to_tell": 18}}, "rev-vdW-DF2 against r²SCAN+rVV10": {"on_each_member's_sign": {"agree": 9, "disagree": 0}, "on_each_pair's_order": {"agree": 18, "disagree": 0, "too_close_to_tell": 18}, "mean_difference": 0.144, "mean_absolute_difference_as_percent_of_the_mean_size": 22.3, "mean_absolute_difference_in_changes_between_members_as_percent_of_their_mean_size": 22.0}, "RPBE-D3 against r²SCAN+rVV10": {"on_each_member's_sign": {"agree": 9, "disagree": 0}, "on_each_pair's_order": {"agree": 19, "disagree": 0, "too_close_to_tell": 17}, "mean_difference": 0.0811, "mean_absolute_difference_as_percent_of_the_mean_size": 12.5, "mean_absolute_difference_in_changes_between_members_as_percent_of_their_mean_size": 29.6}, "HSE06-D3 against r²SCAN+rVV10": {"on_each_member's_sign": {"agree": 9, "disagree": 0}, "on_each_pair's_order": {"agree": 19, "disagree": 0, "too_close_to_tell": 17}, "mean_difference": -0.0267, "mean_absolute_difference_as_percent_of_the_mean_size": 4.8, "mean_absolute_difference_in_changes_between_members_as_percent_of_their_mean_size": 33.9}, "ωB97M-V against r²SCAN+rVV10": {"on_each_member's_sign": {"agree": 8, "disagree": 0}, "on_each_pair's_order": {"agree": 11, "disagree": 0, "too_close_to_tell": 17}, "mean_difference": -0.05, "mean_absolute_difference_as_percent_of_the_mean_size": 7.4, "mean_absolute_difference_in_changes_between_members_as_percent_of_their_mean_size": 52.6}}}]}